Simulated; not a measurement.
{"series": "The size of S on a site of O in crystals with a gap, at the charge 0", "what_changes": "the host", "about": "These values are gathered from the members' own records, and the series may have further members that aren't given here. A pair of members is compared in the methods that have both. The methods disagree on it if two put it in opposite orders, each by more than any stated margin, and it's otherwise too close to tell if one is within that margin. Signs are counted likewise. A percentage is null where the mean size is within the margin. Agreement between methods doesn't show that they're right.", "quantities": [{"quantity": "the relaxation volume, in Å³", "methods_and_checks": ["Plane-wave PAW DFT, from supercells' stresses, with each method on its own lattice. Against measurements, and as a share of their mean size, HSE06 missed the volumes of 12 dopants in Si, Ge, GaAs and diamond by 20% on average, the pressure shifts of 16 levels in Si, Ge, GaAs and InP by 19%, and the traceless dipoles of 6 defects in Si and diamond by 26%, with every clear sign right. Most of those levels' shifts are largely the band's own. No other host was checked, and so no oxide or nitride."], "members": [{"member": "bixbyite In2O3", "HSE06": 13.9, "DD-r²SCAN": 13.6, "r²SCAN": 13.8}, {"member": "crystalline InGaZnO4 with Ga and Zn ordered", "HSE06": 14.4, "DD-r²SCAN": 14.0, "r²SCAN": 14.0}, {"member": "monoclinic HfO2", "HSE06": 4.2, "DD-r²SCAN": 2.8, "r²SCAN": 3.3}, {"member": "monoclinic ZrO2", "HSE06": 3.6, "DD-r²SCAN": 1.1, "r²SCAN": 1.5, "HSEsol": 0.8}, {"member": "polar Hf0.5Zr0.5O2 with its cations ordered", "HSE06": 9.3, "DD-r²SCAN": 9.3, "r²SCAN": 9.4}, {"member": "quartz-type GeO2", "HSE06": 17.4, "DD-r²SCAN": 18.7, "r²SCAN": 18.4}, {"member": "rock-salt MgO", "HSE06": 16.8, "DD-r²SCAN": 16.8, "r²SCAN": 17.0}, {"member": "rutile SnO2", "HSE06": 13.0, "DD-r²SCAN": 12.7, "r²SCAN": 13.1}, {"member": "wurtzite ZnO", "HSE06": 12.3, "DD-r²SCAN": 12.0, "r²SCAN": 11.8}, {"member": "α-Al2O3", "HSE06": 13.7, "DD-r²SCAN": 13.6, "r²SCAN": 13.9}, {"member": "α-quartz", "note": "This volume may depend on the supercell."}, {"member": "β-Ga2O3", "HSE06": 11.1, "DD-r²SCAN": 11.1, "r²SCAN": 11.3}]}]}